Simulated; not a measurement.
{"material": "P-3m1 GeSb₄Te₇(0001) on Pnma GdScO₃(110)", "family": "junctions of semiconductors and insulators", "design": {"substrate": "GdScO3", "film": "GeSb4Te7", "fit": 1}, "method": "Our DFT code. r²SCAN+rVV10 with PAW at 480 eV and a dipole correction, on two stoichiometric slabs that meet at one interface, in vacuum. A metal's slab is about 12 Å thick, and another's about 18 to 22 Å, or less in the densest crystals. The learned potential PET-MAD, with D3, thins the strained film, relaxes each slab's far face, and searches the placings of a few stored endings. It moves a magnetic metal, and some other magnets, only as a whole, and those thin as a usual metal does. For up to three pairs of endings, DFT then relaxes up to 6 Å on each side of the interface, with the rest of the film rigid, and the same atoms of each slab alone. The values are those of the pair with the highest work of separation less the cost of its two cuts, which is the potential's less what the bare slabs gain in DFT. Band edges are the unstrained bulk crystals' in HSE06, plus spin–orbit shifts from r²SCAN in VASP where an element is as heavy as Cu (in a magnet, only with Se, Br, Te or I). They are lined up by the atoms' potentials in each slab's middle, and followed to the interface along any field there. Where a metal's carriers enter r²SCAN's own bands, they are read just behind the relaxed atoms. The crystals were relaxed once beforehand in VASP's r²SCAN+rVV10, and PET-MAD ranked their faces.", "check_against_measurements": {"summary": "The valence offsets were compared with published measurements on 103 pairs, whatever face was measured, and the conduction offsets on 40, many of them derived from measured gaps. They were 0.91 and 0.93 eV off (root mean square). Half of the valence offsets were within 0.38 eV, but 19 missed by over 1 eV, and the worst by 3.9 eV. Sorted afterwards, those with a face that is said to be made neutral by a partly filled plane, or with a warning of a field, did no better than predicting no change, and those with a gap of over 6 eV were about 1.2 eV off. The work and the dipole are unchecked. About a fifth of the library was added after this comparison: most of its magnets, ordered alloys and semimetals, every crystal of over 24 atoms, and those with Pr, Nd or a noble gas.", "properties": {"valence offset": {"bar": "missed, with a mean error in a change of 0.92 eV, against a bar of 0.35 and 1.76 for predicting no change", "least_change_taken_as_resolved": "0.95 eV"}, "conduction offset": {"bar": "missed, with a mean error in a change of 0.70 eV, against a bar of 0.35 and 1.42 for predicting no change", "least_change_taken_as_resolved": "0.95 eV"}}}, "known_limit": "Where our DFT code holds a lanthanide's 4f shell in the core, it uses pslibrary's PAW files with an added f projector. That projector was set by agreement with VASP, so a repeat in VASP isn't wholly independent.", "no_result": "The band edges of bulk GeSb₄Te₇ couldn't be calculated, so no DFT was run on the interface. The electrons did not reach self-consistency.", "run_times": ["r²SCAN+rVV10 potentials and edges of a bulk crystal in our DFT code (20 atoms): 10 s on 16 vCPUs (AMD EPYC).", "HSE06 band edges of a bulk crystal in our DFT code (20 atoms): 62 s on 60 vCPUs (AMD EPYC).", "r²SCAN+rVV10 potentials and edges of a bulk crystal in our DFT code (12 atoms): 17 s on 16 vCPUs (AMD EPYC).", "HSE06 band edges of a bulk crystal in our DFT code (12 atoms): 36 s on 16 vCPUs (AMD EPYC).", "structure search with the learned potential PET-MAD and D3 (244 atoms): 894 s on 16 vCPUs (AMD EPYC)."]}